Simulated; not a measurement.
{"material": "I-42d AgGaTe₂(101) on Fm-3m PbS(111)", "family": "junctions of semiconductors and insulators", "design": {"substrate": "PbS", "film": "AgGaTe2", "fit": 1}, "method": "One abrupt interface between two stoichiometric slabs in vacuum, at 0 K, with the film strained to the substrate. Indices are on the axes of each space group's standard setting. Each crystal was relaxed beforehand in r²SCAN+rVV10 in VASP. The learned potential PET-MAD ranked its faces and endings, and with D3 chose the arrangement, and but for magnetic metals and some other magnets set the film's thinning and inner displacements and each slab's far face, which DFT holds as they are. r²SCAN+rVV10 in our DFT code (PAW, 480 eV, dipole correction) relaxed up to 6 Å on each side of the interface, and the same atoms of each slab alone, for up to three pairs of endings. The values are those of the pair with the highest work of separation less the cost of its two cuts, which is the potential's less what the bare slabs gain in DFT. Band edges are those of the unstrained bulk crystals in HSE06, plus any spin–orbit shift, lined up by the atoms' potentials in each slab's middle, and followed to the interface along any field there. The spin–orbit shifts of PbS are HSE06's own, on that build. They're how far the whole zone's edges move, against the mean potential, when the coupling is turned on. The spin–orbit shifts of AgGaTe₂ are from r²SCAN in VASP.", "check_against_measurements": {"summary": "The valence offsets were compared with published measurements on 103 pairs, whatever face was measured, and the conduction offsets on 40, many of them derived from measured gaps. They were 0.91 and 0.93 eV off (root mean square). Half of the valence offsets were within 0.38 eV, but 19 missed by over 1 eV, and the worst by 3.9 eV. Sorted afterwards, those with a face that is said to be made neutral by a partly filled plane, or with a warning of a field, did no better than predicting no change, and those with a gap of over 6 eV were about 1.2 eV off. The work and the dipole are unchecked. About a fifth of the library was added after this comparison: most of its magnets, ordered alloys and semimetals, every crystal of over 24 atoms, and those with Pr, Nd or a noble gas.", "properties": {"valence offset": {"bar": "missed, with a mean error in a change of 0.92 eV, against a bar of 0.35 and 1.76 for predicting no change", "least_change_taken_as_resolved": "0.95 eV"}, "conduction offset": {"bar": "missed, with a mean error in a change of 0.70 eV, against a bar of 0.35 and 1.42 for predicting no change", "least_change_taken_as_resolved": "0.95 eV"}}}, "known_limit": "Our DFT code often warns that a k-mesh, which is shifted off Γ, lacks the crystal's symmetry. For 107 bulk crystals with that warning, the HSE06 gaps were within 0.1 eV of VASP's. Its effect on the slabs is untested.", "warnings": ["Nothing tests how far the two crystals would react in time, or whether this interface could be grown. Other faces, endings or oxygen contents can give very different values."], "caution": "Some of these results are doubtful; see the notes after them.", "substrate": {"formula": "PbS", "space_group": "Fm-3m", "lattice_lengths_A": [5.944, 5.944, 5.944], "face": "(111)", "cells_in_the_ending": 2, "outer_planes_before_relaxing": "Pb, S₂ at 1.7 Å", "on_the_relaxed_bare_face": "each element's outermost atom lies at a depth of 0.0 Å for Pb and 1.3 Å for S", "hse06_gap_eV": 0.3, "r2scan_rvv10_gap_without_spin_orbit_coupling_eV": 0.59, "spin_orbit_coupling_included": true, "bare_ionisation_energy_eV": 4.01, "bare_electron_affinity_eV": 3.7}, "film": {"formula": "AgGaTe2", "space_group": "I-42d", "lattice_lengths_A": [6.32, 6.32, 12.068], "face": "(101)", "cells_in_the_ending": 1, "outer_planes_before_relaxing": "Ag, Te at 0.7 Å, Ag at 1.4 Å, Te at 2.2 Å", "on_the_relaxed_bare_face": "each element's outermost atom lies at a depth of 0.0 Å for Te, 0.7 Å for Ag and 2.4 Å for Ga", "note": "The lattice lengths are the unstrained crystal's, and the bare levels the strained film's.", "hse06_gap_eV": 1.06, "r2scan_rvv10_gap_without_spin_orbit_coupling_eV": 0.77, "spin_orbit_coupling_included": true, "bare_ionisation_energy_eV": 5.05, "bare_electron_affinity_eV": 4.0}, "fit": "3 cells of AgGaTe₂(101) on 8 of PbS(111), with [11-1] along [1-21], in 122.4 Å² and 208 atoms; the film is strained by −1.2% and −4.0% in the plane and +3.0% along its normal", "values": {"valence_offset_eV": 0.02, "conduction_offset_eV": 0.78, "work_of_separation_J_per_m2": 0.48, "shortest_distance_across_A": 2.45, "interface_dipole_eV": 1.07, "alignment": "between types I and II, as the two valence edges are nearly level"}, "standard_errors": {}, "definitions": {"valence_offset_eV": "The film's valence edge less the substrate's.", "conduction_offset_eV": "The film's conduction edge less the substrate's.", "work_of_separation_J_per_m2": "The energy to part the interface into two relaxed slabs, with the film still strained.", "shortest_distance_across_A": "The shortest distance between an atom of the substrate and one of the film.", "interface_dipole_eV": "How far joining raises the film's levels against the substrate's, from where a common vacuum level puts them."}, "search": ["the learned potential PET-MAD, with D3's dispersion, relaxed 32 placings of 2 pairs of endings, and has a work of separation of 0.47 J/m² for this one", "PbS(111) is made neutral by a partly filled outer plane, and ends, before relaxing and in 2 cells of its face, in Pb, S₂ at 1.7 Å", "AgGaTe₂ ends, before relaxing and in one cell of its face, in Ag, Te at 0.7 Å, Ag at 1.4 Å, Te at 2.2 Å"], "other_endings": ["in the same DFT with AgGaTe₂ ending in Te, Ga at 0.6 Å, Te at 1.3 Å, Ga at 2.0 Å, which ranks 0.30 J/m² behind: valence offset −1.13 eV, conduction offset −0.37 eV, dipole +0.05 eV and work of separation 0.19 J/m², with a bare ionisation energy of 5.18 eV for AgGaTe₂ and Te–Pb nearest across (its joined cell's furthest atom, of Ga, moved 0.86 Å; less sure, for charge in r²SCAN's own bands)"], "bonding": "shortest distance across 2.45 Å (Ag–S, the film's atom first); contacts within 1.17 times their covalent radii and 0.7 Å of both atoms' shortest: Ag–S 4.9 per nm² at 2.45–2.89 Å, Te–Pb 2.5 per nm² at 2.98–3.26 Å, Ag–Pb 1.6 per nm² at 3.09–3.29 Å", "structure": {"cell_A": [[0.0, 7.28, 0.0], [-16.813, 0.0, 0.0], [0.0, 0.0, 60.48]], "symbols": "Pb S S Pb Pb S S Pb Pb S S Pb Pb S S Pb Pb S S Pb Pb S S Pb Pb S S Pb Pb S S Pb Pb S S Pb Pb S S Pb Pb S S Pb Pb S S Pb Pb S S Pb Pb S S Pb Pb S S Pb Pb S S Pb Pb S S Pb Pb S S Pb Pb S S Pb Pb S S Pb Pb S S Pb Pb S S Pb Pb S S Pb Pb S S Pb Pb S S Pb Pb S S Pb Pb S S Pb Pb S S Pb Te Ga Te Ga Te Ag Te Ag Te Ga Te Ga Te Ag Te Ag Te Ga Te Ga Te Ag Te Ag Te Ga Te Ga Te Ag Te Ag Te Ga Te Ga Te Ag Te Ag Te Ga Te Ga Te Ag Te Ag Te Ga Te Ga Te Ag Te Ag Te Ga Te Ga Te Ag Te Ag Te Ga Te Ga Te Ag Te Ag Te Ga Te Ga Te Ag Te Ag Te Ga Te Ga Te Ag Te Ag Te Ga Te Ga Te Ag Te Ag", "substrate_atoms": 112, "positions_from_the_learned_potential_A": [[-10.5, 6.24, 7.01], [-12.61, 5.03, 8.32], [-10.51, 1.09, 8.53], [-12.61, 0.05, 10.16], [-10.5, 3.64, 10.16], [-10.51, 5.99, 11.93], [-12.61, 2.51, 11.83], [-10.51, 1.21, 13.61], [-12.61, 4.85, 13.61], [-12.61, 0.0, 15.33], [-10.51, 3.64, 15.33], [-12.61, 2.43, 17.04], [-10.51, 6.07, 17.04], [-10.51, 1.21, 18.76], [-12.61, 4.85, 18.76], [-10.51, 3.64, 20.48], [-12.61, 0.0, 20.48], [-12.61, 2.43, 22.19], [-10.51, 6.07, 22.19], [-12.61, 4.85, 23.91], [-10.51, 1.21, 23.91], [-10.6, 3.69, 25.61], [-12.65, 7.22, 25.64], [-10.59, 6.08, 27.41], [-12.61, 2.4, 27.47], [-12.55, 4.68, 29.19], [-10.29, 1.23, 29.14], [-10.5, 3.52, 30.66], [-6.3, 6.24, 7.01], [-8.41, 5.03, 8.32], [-6.31, 1.09, 8.53], [-8.41, 0.05, 10.16], [-6.3, 3.64, 10.16], [-6.31, 5.99, 11.93], [-8.41, 2.51, 11.83], [-6.3, 1.21, 13.61], [-8.41, 4.85, 13.61], [-8.41, 0.0, 15.33], [-6.3, 3.64, 15.33], [-8.41, 2.43, 17.04], [-6.3, 6.07, 17.04], [-6.3, 1.21, 18.76], [-8.41, 4.85, 18.76], [-6.3, 3.64, 20.48], [-8.41, 0.0, 20.48], [-8.41, 2.43, 22.19], [-6.3, 6.07, 22.19], [-8.41, 4.85, 23.91], [-6.3, 1.21, 23.91], [-6.25, 3.72, 25.6], [-8.42, 7.24, 25.65], [-6.33, 6.14, 27.32], [-8.44, 2.41, 27.34], [-8.32, 4.97, 28.96], [-6.3, 1.45, 28.84], [-6.42, 3.65, 30.45], [-2.1, 6.24, 7.01], [-4.2, 5.03, 8.32], [-2.11, 1.09, 8.53], [-4.21, 0.05, 10.16], [-2.1, 3.64, 10.16], [-2.1, 5.99, 11.93], [-4.2, 2.51, 11.83], [-2.1, 1.21, 13.61], [-4.2, 4.85, 13.61], [-4.2, 0.0, 15.33], [-2.1, 3.64, 15.33], [-4.2, 2.43, 17.04], [-2.1, 6.07, 17.04], [-2.1, 1.21, 18.76], [-4.2, 4.85, 18.76], [-2.1, 3.64, 20.48], [-4.2, 0.0, 20.48], [-4.2, 2.43, 22.19], [-2.1, 6.07, 22.19], [-4.2, 4.85, 23.91], [-2.1, 1.21, 23.91], [-2.08, 3.68, 25.5], [-4.18, 0.06, 25.57], [-2.12, 6.05, 27.33], [-4.21, 2.45, 27.3], [-4.23, 4.81, 29.26], [-2.17, 1.05, 29.15], [-2.29, 3.52, 30.8], [-14.71, 6.24, 7.01], [-16.81, 5.03, 8.32], [-14.72, 1.09, 8.53], [-0.0, 0.05, 10.16], [-14.71, 3.64, 10.16], [-14.71, 5.99, 11.93], [-16.81, 2.51, 11.83], [-14.71, 1.21, 13.61], [-16.81, 4.85, 13.61], [0.0, 0.0, 15.33], [-14.71, 3.64, 15.33], [0.0, 2.43, 17.04], [-14.71, 6.07, 17.04], [-14.71, 1.21, 18.76], [-16.81, 4.85, 18.76], [-14.71, 3.64, 20.48], [0.0, 0.0, 20.48], [0.0, 2.43, 22.19], [-14.71, 6.07, 22.19], [0.0, 4.85, 23.91], [-14.71, 1.21, 23.91], [-14.69, 3.63, 25.74], [-16.78, 7.14, 25.66], [-14.75, 6.08, 27.39], [-16.8, 2.4, 27.33], [-0.16, 4.66, 28.92], [-14.83, 1.36, 29.15], [-14.9, 3.71, 30.64], [-14.64, 4.89, 53.47], [-16.42, 3.55, 52.25], [-5.08, 3.44, 52.58], [-1.66, 7.27, 51.57], [-1.26, 4.79, 50.74], [-3.69, 3.55, 50.21], [-13.93, 5.91, 49.39], [-16.27, 4.69, 48.66], [-4.61, 4.54, 47.8], [-1.26, 0.94, 47.22], [-0.78, 5.78, 46.48], [-2.97, 4.55, 45.75], [-2.36, 2.1, 45.15], [-15.9, 5.76, 44.33], [-15.2, 3.21, 43.59], [-0.77, 2.04, 42.91], [-0.21, 6.79, 42.03], [-2.46, 5.61, 41.46], [-1.99, 3.16, 40.72], [-4.17, 1.94, 39.98], [-14.78, 4.34, 39.38], [-0.29, 3.15, 38.56], [-5.2, 3.03, 37.83], [-1.98, 6.71, 37.15], [-1.49, 4.15, 36.37], [-3.66, 2.88, 35.71], [-14.41, 5.46, 34.98], [-16.66, 4.3, 34.4], [-4.55, 4.07, 33.57], [-12.42, 4.65, 33.25], [-0.57, 5.58, 32.26], [-4.06, 0.23, 30.51], [-3.43, 0.04, 53.47], [-5.21, 5.98, 52.25], [-10.68, 5.87, 52.58], [-7.27, 2.41, 51.57], [-6.86, 7.22, 50.74], [-9.29, 5.98, 50.21], [-2.72, 1.06, 49.39], [-5.06, 7.12, 48.66], [-10.21, 6.97, 47.8], [-6.86, 3.36, 47.22], [-6.39, 0.92, 46.48], [-8.57, 6.97, 45.75], [-7.97, 4.52, 45.15], [-4.69, 0.91, 44.33], [-3.99, 5.64, 43.59], [-6.38, 4.47, 42.91], [-5.81, 1.93, 42.03], [-8.07, 0.75, 41.46], [-7.59, 5.59, 40.72], [-9.78, 4.36, 39.98], [-3.57, 6.77, 39.38], [-5.9, 5.58, 38.56], [-10.8, 5.45, 37.83], [-7.58, 1.85, 37.15], [-7.08, 6.52, 36.29], [-9.29, 5.29, 35.64], [-3.24, 0.45, 34.91], [-5.46, 6.45, 34.25], [-10.28, 6.39, 33.43], [-1.85, 0.8, 32.55], [-6.35, 0.03, 31.98], [-8.9, 6.98, 30.7], [-9.03, 2.46, 53.47], [-10.81, 1.12, 52.25], [-16.28, 1.01, 52.58], [-12.87, 4.84, 51.57], [-12.47, 2.36, 50.74], [-14.9, 1.12, 50.21], [-8.32, 3.49, 49.39], [-10.66, 2.26, 48.66], [-15.82, 2.12, 47.8], [-12.47, 5.79, 47.22], [-11.99, 3.35, 46.48], [-14.18, 2.12, 45.75], [-13.57, 6.95, 45.15], [-10.3, 3.34, 44.33], [-9.6, 0.79, 43.59], [-11.98, 6.89, 42.91], [-11.42, 4.36, 42.03], [-13.67, 3.18, 41.46], [-13.2, 0.74, 40.72], [-15.38, 6.79, 39.98], [-9.17, 1.91, 39.38], [-11.5, 0.72, 38.56], [-16.41, 0.6, 37.83], [-13.19, 4.28, 37.15], [-12.7, 1.7, 36.32], [-14.99, 0.65, 35.59], [-8.88, 2.81, 34.87], [-11.1, 1.48, 34.28], [-16.19, 1.89, 33.53], [-6.75, 2.44, 33.21], [-12.58, 2.09, 32.27], [-16.8, 0.33, 30.34]], "relaxed_positions_A": [[-10.5, 6.24, 7.01], [-12.61, 5.03, 8.32], [-10.51, 1.09, 8.53], [-12.61, 0.05, 10.16], [-10.5, 3.64, 10.16], [-10.51, 5.99, 11.93], [-12.61, 2.51, 11.83], [-10.51, 1.21, 13.61], [-12.61, 4.85, 13.61], [-12.61, 0.0, 15.33], [-10.51, 3.64, 15.33], [-12.61, 2.43, 17.04], [-10.51, 6.07, 17.04], [-10.51, 1.21, 18.76], [-12.61, 4.85, 18.76], [-10.51, 3.64, 20.48], [-12.61, 0.0, 20.48], [-12.61, 2.43, 22.19], [-10.51, 6.07, 22.19], [-12.61, 4.85, 23.91], [-10.51, 1.21, 23.91], [-10.6, 3.7, 25.6], [-12.65, 7.24, 25.64], [-10.6, 6.08, 27.38], [-12.61, 2.4, 27.47], [-12.55, 4.7, 29.21], [-10.29, 1.23, 29.12], [-10.49, 3.52, 30.66], [-6.3, 6.24, 7.01], [-8.41, 5.03, 8.32], [-6.31, 1.09, 8.53], [-8.41, 0.05, 10.16], [-6.3, 3.64, 10.16], [-6.31, 5.99, 11.93], [-8.41, 2.51, 11.83], [-6.3, 1.21, 13.61], [-8.41, 4.85, 13.61], [-8.41, 0.0, 15.33], [-6.3, 3.64, 15.33], [-8.41, 2.43, 17.04], [-6.3, 6.07, 17.04], [-6.3, 1.21, 18.76], [-8.41, 4.85, 18.76], [-6.3, 3.64, 20.48], [-8.41, 0.0, 20.48], [-8.41, 2.43, 22.19], [-6.3, 6.07, 22.19], [-8.41, 4.85, 23.91], [-6.3, 1.21, 23.91], [-6.21, 3.7, 25.62], [-8.43, 7.24, 25.64], [-6.32, 6.14, 27.3], [-8.46, 2.4, 27.3], [-8.32, 4.97, 28.91], [-6.31, 1.44, 28.82], [-6.44, 3.66, 30.41], [-2.1, 6.24, 7.01], [-4.2, 5.03, 8.32], [-2.11, 1.09, 8.53], [-4.21, 0.05, 10.16], [-2.1, 3.64, 10.16], [-2.1, 5.99, 11.93], [-4.2, 2.51, 11.83], [-2.1, 1.21, 13.61], [-4.2, 4.85, 13.61], [-4.2, 0.0, 15.33], [-2.1, 3.64, 15.33], [-4.2, 2.43, 17.04], [-2.1, 6.07, 17.04], [-2.1, 1.21, 18.76], [-4.2, 4.85, 18.76], [-2.1, 3.64, 20.48], [-4.2, 0.0, 20.48], [-4.2, 2.43, 22.19], [-2.1, 6.07, 22.19], [-4.2, 4.85, 23.91], [-2.1, 1.21, 23.91], [-2.09, 3.7, 25.52], [-4.18, 0.07, 25.58], [-2.11, 6.06, 27.31], [-4.2, 2.45, 27.29], [-4.27, 4.87, 29.23], [-2.12, 1.02, 29.29], [-2.36, 3.52, 30.76], [-14.71, 6.24, 7.01], [-16.81, 5.03, 8.32], [-14.72, 1.09, 8.53], [-0.0, 0.05, 10.16], [-14.71, 3.64, 10.16], [-14.71, 5.99, 11.93], [-16.81, 2.51, 11.83], [-14.71, 1.21, 13.61], [-16.81, 4.85, 13.61], [0.0, 0.0, 15.33], [-14.71, 3.64, 15.33], [0.0, 2.43, 17.04], [-14.71, 6.07, 17.04], [-14.71, 1.21, 18.76], [-16.81, 4.85, 18.76], [-14.71, 3.64, 20.48], [0.0, 0.0, 20.48], [0.0, 2.43, 22.19], [-14.71, 6.07, 22.19], [0.0, 4.85, 23.91], [-14.71, 1.21, 23.91], [-14.7, 3.62, 25.75], [-16.78, 7.17, 25.66], [-14.74, 6.08, 27.36], [-16.79, 2.4, 27.34], [-0.14, 4.72, 28.9], [-14.84, 1.35, 29.11], [-14.9, 3.7, 30.63], [-14.65, 4.84, 53.47], [-16.43, 3.5, 52.24], [-5.09, 3.4, 52.58], [-1.68, 7.22, 51.56], [-1.28, 4.75, 50.73], [-3.71, 3.5, 50.2], [-13.95, 5.87, 49.39], [-16.29, 4.65, 48.65], [-4.62, 4.5, 47.79], [-1.27, 0.89, 47.22], [-0.8, 5.73, 46.48], [-2.98, 4.5, 45.74], [-2.38, 2.05, 45.14], [-15.92, 5.72, 44.32], [-15.22, 3.17, 43.59], [-0.79, 1.99, 42.91], [-0.23, 6.74, 42.02], [-2.48, 5.56, 41.45], [-2.0, 3.12, 40.71], [-4.19, 1.89, 39.98], [-14.8, 4.3, 39.38], [-0.31, 3.11, 38.55], [-5.22, 2.98, 37.82], [-2.0, 6.66, 37.14], [-1.51, 4.11, 36.38], [-3.67, 2.84, 35.71], [-14.43, 5.42, 34.99], [-16.67, 4.24, 34.39], [-4.55, 4.08, 33.58], [-12.41, 4.7, 33.26], [-0.58, 5.52, 32.26], [-4.09, 0.19, 30.49], [-3.44, -0.01, 53.47], [-5.22, 5.93, 52.24], [-10.7, 5.82, 52.58], [-7.28, 2.37, 51.56], [-6.88, 7.17, 50.73], [-9.31, 5.93, 50.2], [-2.74, 1.01, 49.39], [-5.08, 7.07, 48.65], [-10.23, 6.93, 47.79], [-6.88, 3.32, 47.22], [-6.4, 0.88, 46.48], [-8.59, 6.93, 45.74], [-7.98, 4.48, 45.14], [-4.71, 0.86, 44.32], [-4.01, 5.59, 43.59], [-6.39, 4.42, 42.91], [-5.83, 1.89, 42.02], [-8.09, 0.71, 41.45], [-7.61, 5.55, 40.71], [-9.79, 4.32, 39.98], [-3.59, 6.72, 39.38], [-5.92, 5.53, 38.55], [-10.82, 5.41, 37.82], [-7.6, 1.81, 37.14], [-7.1, 6.47, 36.29], [-9.32, 5.27, 35.64], [-3.23, 0.43, 34.87], [-5.47, 6.44, 34.27], [-10.25, 6.39, 33.46], [-1.87, 0.73, 32.43], [-6.34, 0.08, 32.01], [-8.68, 7.09, 30.45], [-9.05, 2.42, 53.47], [-10.83, 1.08, 52.24], [-16.3, 0.97, 52.58], [-12.89, 4.79, 51.56], [-12.48, 2.32, 50.73], [-14.92, 1.08, 50.2], [-8.34, 3.44, 49.39], [-10.68, 2.22, 48.65], [-15.83, 2.07, 47.79], [-12.48, 5.75, 47.22], [-12.01, 3.3, 46.48], [-14.19, 2.07, 45.74], [-13.59, 6.91, 45.14], [-10.31, 3.29, 44.32], [-9.61, 0.74, 43.59], [-12.0, 6.85, 42.91], [-11.43, 4.32, 42.02], [-13.69, 3.14, 41.45], [-13.21, 0.69, 40.71], [-15.4, 6.74, 39.98], [-9.19, 1.87, 39.38], [-11.52, 0.68, 38.55], [-16.42, 0.56, 37.82], [-13.21, 4.24, 37.14], [-12.73, 1.65, 36.32], [-15.03, 0.61, 35.57], [-8.91, 2.79, 34.89], [-11.12, 1.45, 34.29], [-16.21, 1.85, 33.5], [-6.76, 2.48, 33.25], [-12.57, 2.13, 32.29], [-16.7, 0.05, 30.2]], "largest_force_eV_per_A": 0.055}, "notes_on_the_results": {"warnings": ["PbS's bare levels, and so the dipole, are those of its partly filled plane, and may be far from a real surface's. So may the line-up, where the crystals hardly bond.", "Spin–orbit coupling may close or invert PbS's gap, so its edges may be out by a few tenths of an eV.", "The joined cell has rearranged, moving an atom of Ag in AgGaTe₂ by 3.6 Å, and another search could end elsewhere.", "The crystals have begun to react or mix, and the values include that. These atoms have lost at least half of their shortest bonds to their own crystal, and are bonded to the other: 2 Ag of AgGaTe₂ (from Te to S).", "Alone, the slab of AgGaTe₂ has rearranged, moving an atom of Ag by 1.2 Å. Its bare levels are that slab's, and the work is measured against it.", "The comparison with measurements had no search of the whole zone, and took every spin–orbit shift from r²SCAN, so it doesn't test how the edges of PbS are found here."]}, "run_times": ["structure search with the learned potential PET-MAD and D3 (208 atoms): 354 s on 16 vCPUs (Intel Xeon).", "r²SCAN+rVV10 potentials and edges of a bulk crystal in our DFT code, 2 runs (2 to 8 atoms): 5 to 8 s each on 16 vCPUs (AMD EPYC).", "HSE06 band edges of a bulk crystal in our DFT code, 2 runs (2 to 8 atoms): 8 to 13 s each on 16 vCPUs (AMD EPYC).", "r²SCAN+rVV10 relaxation of a slab in our DFT code, 5 runs (96 to 208 atoms): 151 to 1,255 s each on 16 vCPUs (AMD EPYC).", "r²SCAN+rVV10 single point of a slab in our DFT code, 2 runs (208 atoms): 259 to 279 s each on 60 vCPUs (Intel Xeon).", "r²SCAN+rVV10 single point of a slab in our DFT code, 3 runs (96 to 112 atoms): 108 to 226 s each on 16 vCPUs (AMD EPYC).", "HSE06 band edges of PbS, at listed points and over the zone, in our DFT code (2 atoms): 9 s on 16 vCPUs (AMD EPYC).", "HSE06 band edges of PbS over the zone, without and with spin–orbit coupling, each started from r²SCAN, in our DFT code (2 atoms): 54 s on 16 vCPUs (Intel Xeon).", "HSE06 band edges of AgGaTe₂, at listed points and over the zone, in our DFT code (8 atoms): 16 s on 16 vCPUs (AMD EPYC)."]}